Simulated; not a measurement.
{"series": "Single impacts of F at 5 eV on bare faces of the class: layered, along the normal, aimed at a point 0.1 Å from the highest atom of the first element in the host's formula", "what_changes": "the material or face, and with it the cell", "about": "These values are gathered from the members' own records, and the series may have further members that aren't given here. A pair of members is compared in the methods that have both. The methods disagree on it if two put it in opposite orders, each by more than any stated margin, and it's otherwise too close to tell if one is within that margin. Signs are counted likewise. A percentage is null where the mean size is within the margin. Agreement between methods doesn't show that they're right.", "quantities": [{"quantity": "the share of its energy that the projectile takes away, in %", "methods_and_checks": ["Each value is from one trajectory of a neutral atom into a slab at rest, by Born–Oppenheimer dynamics in VASP in the functional that is named. It hasn't been checked against measurements. The periodic cells are small, which can change what leaves and the damage. Such cells were tested against much larger ones with Ar, on a learned potential. Where either cell lost an atom off its top, both lost as many in about 70%. The counts of broken bonds differed by 28% of their mean. Bonds are judged by distance."], "members": [{"member": "a free monolayer of h-BN", "note": "In r²SCAN: The F is reflected, but skims along the surface with 0.43 eV, and its motion along the normal is 0.15 eV short of getting away. It was taken out before it met the surface again, so its fate is open. Nothing else leaves within 148 fs. No bond is left broken or new. Its own record lists a doubt."}, {"member": "a free sheet of graphene", "note": "In r²SCAN: The F is reflected, but lacks 0.37 eV along the normal to get away, and so would fall back, which wasn't followed. Nothing else leaves within 126 fs. No bond is left broken or new. Its own record lists a doubt.", "r²SCAN": 0.0}, {"member": "a monolayer of MoS₂", "note": "In r²SCAN: The F stays, and once relaxed lies 1.8 Å above the host's top, bonded to 1 S (1.87 Å). Nothing leaves within 678 fs. Once relaxed, the slab's remaining atoms are within 0.1 Å of their places, and no bond between them is broken or new.", "r²SCAN": 0.0}, {"member": "a monolayer of WS₂", "note": "In r²SCAN: The F stays, and once relaxed lies 1.8 Å above the host's top, bonded to 1 S (1.90 Å). Nothing leaves within 702 fs. Once relaxed, the slab's remaining atoms are within 0.1 Å of their places, and no bond between them is broken or new. Its own record lists a doubt.", "r²SCAN": 0.0}]}, {"quantity": "the projectile's greatest depth beneath the host's highest atom, in Å", "methods_and_checks": ["Each value is from one trajectory of a neutral atom into a slab at rest, by Born–Oppenheimer dynamics in VASP in the functional that is named. It hasn't been checked against measurements."], "members": [{"member": "a free monolayer of h-BN", "note": "Its own record lists a doubt.", "r²SCAN": -1.23}, {"member": "a free sheet of graphene", "note": "Its own record lists a doubt.", "r²SCAN": -1.17}, {"member": "a monolayer of MoS₂", "r²SCAN": -0.28}, {"member": "a monolayer of WS₂", "note": "Its own record lists a doubt.", "r²SCAN": -0.32}]}, {"quantity": "the greatest kinetic energy of any of the slab's atoms, in eV", "methods_and_checks": ["Each value is from one trajectory of a neutral atom into a slab at rest, by Born–Oppenheimer dynamics in VASP in the functional that is named. It hasn't been checked against measurements."], "members": [{"member": "a free monolayer of h-BN", "note": "Its own record lists a doubt.", "r²SCAN": 3.13}, {"member": "a free sheet of graphene", "note": "Its own record lists a doubt.", "r²SCAN": 2.89}, {"member": "a monolayer of MoS₂", "r²SCAN": 2.15}, {"member": "a monolayer of WS₂", "note": "Its own record lists a doubt.", "r²SCAN": 2.43}]}, {"quantity": "the potential energy at the step with the greatest force on the projectile, in eV", "methods_and_checks": ["Single points in VASP on structures from one r²SCAN trajectory for each member, counted from the slab at rest and the projectile far away. All the methods share those structures, and what an impact leaves is partly chance, so their agreement doesn't make a jump between members a trend. No such energy has been checked against a measurement."], "members": [{"member": "a free monolayer of h-BN", "note": "Its own record lists a doubt.", "r²SCAN": 3.3, "r²SCAN+rVV10": 3.23, "PBEsol": 2.74, "RPBE": 3.68, "HSE06": 3.61}, {"member": "a free sheet of graphene", "note": "Its own record lists a doubt.", "r²SCAN": 3.11, "r²SCAN+rVV10": 3.03, "PBEsol": 2.51, "RPBE": 3.59}, {"member": "a monolayer of MoS₂", "r²SCAN": 2.95, "r²SCAN+rVV10": 2.88, "PBEsol": 2.36, "RPBE": 3.03}, {"member": "a monolayer of WS₂", "note": "Its own record lists a doubt.", "r²SCAN": 3.54, "r²SCAN+rVV10": 3.45, "PBEsol": 2.76, "RPBE": 3.75}], "agreement": {"margin": 0.2, "all methods": {"on_each_member's_sign": {"agree": 4, "disagree": 0}, "on_each_pair's_order": {"agree": 2, "disagree": 0, "too_close_to_tell": 4}}, "r²SCAN+rVV10 against r²SCAN": {"on_each_member's_sign": {"agree": 4, "disagree": 0}, "on_each_pair's_order": {"agree": 4, "disagree": 0, "too_close_to_tell": 2}, "mean_difference": -0.0775, "mean_absolute_difference_as_percent_of_the_mean_size": 2.4, "mean_absolute_difference_in_changes_between_members_as_percent_of_their_mean_size": 3.6}, "PBEsol against r²SCAN": {"on_each_member's_sign": {"agree": 4, "disagree": 0}, "on_each_pair's_order": {"agree": 3, "disagree": 0, "too_close_to_tell": 3}, "mean_difference": -0.633, "mean_absolute_difference_as_percent_of_the_mean_size": 19.6, "mean_absolute_difference_in_changes_between_members_as_percent_of_their_mean_size": 34.2}, "RPBE against r²SCAN": {"on_each_member's_sign": {"agree": 4, "disagree": 0}, "on_each_pair's_order": {"agree": 2, "disagree": 0, "too_close_to_tell": 4}, "mean_difference": 0.287, "mean_absolute_difference_as_percent_of_the_mean_size": 8.9, "mean_absolute_difference_in_changes_between_members_as_percent_of_their_mean_size": 69.9}}}, {"quantity": "the lasting energy of the relaxed slab and of all that left it, in eV", "methods_and_checks": ["Single points in VASP on structures from one r²SCAN trajectory for each member, counted from the slab at rest and the projectile far away. All the methods share those structures, and what an impact leaves is partly chance, so their agreement doesn't make a jump between members a trend. No such energy has been checked against a measurement. The periodic cells are small, which can change what leaves and the damage. Such cells were tested against much larger ones with Ar, on a learned potential. Where either cell lost an atom off its top, both lost as many in about 70%. The counts of broken bonds differed by 28% of their mean. Bonds are judged by distance."], "members": [{"member": "a free monolayer of h-BN", "note": "It's left out, since something that couldn't get away along the normal was taken out. Its own record lists a doubt."}, {"member": "a free sheet of graphene", "note": "It's left out, since something that couldn't get away along the normal was taken out. Its own record lists a doubt."}, {"member": "a monolayer of MoS₂", "note": "One k-point couples the damage to its periodic images, so each method's value includes +0.00 eV, by which a shifted 2×2 mesh changes r²SCAN's on the same structures.", "r²SCAN": -1.29, "r²SCAN+rVV10": -1.36, "PBEsol": -1.88, "RPBE": -1.32}, {"member": "a monolayer of WS₂", "note": "One k-point couples the damage to its periodic images, so each method's value includes -0.01 eV, by which a shifted 2×2 mesh changes r²SCAN's on the same structures. Its own record lists a doubt.", "r²SCAN": -1.25, "r²SCAN+rVV10": -1.31, "PBEsol": -1.82, "RPBE": -1.26}], "agreement": {"margin": 0.3, "all methods": {"on_each_member's_sign": {"agree": 2, "disagree": 0}, "on_each_pair's_order": {"agree": 0, "disagree": 0, "too_close_to_tell": 1}}, "r²SCAN+rVV10 against r²SCAN": {"on_each_member's_sign": {"agree": 2, "disagree": 0}, "on_each_pair's_order": {"agree": 0, "disagree": 0, "too_close_to_tell": 1}, "mean_difference": -0.065, "mean_absolute_difference_as_percent_of_the_mean_size": 5.1, "mean_absolute_difference_in_changes_between_members_as_percent_of_their_mean_size": null}, "PBEsol against r²SCAN": {"on_each_member's_sign": {"agree": 2, "disagree": 0}, "on_each_pair's_order": {"agree": 0, "disagree": 0, "too_close_to_tell": 1}, "mean_difference": -0.58, "mean_absolute_difference_as_percent_of_the_mean_size": 45.7, "mean_absolute_difference_in_changes_between_members_as_percent_of_their_mean_size": null}, "RPBE against r²SCAN": {"on_each_member's_sign": {"agree": 2, "disagree": 0}, "on_each_pair's_order": {"agree": 0, "disagree": 0, "too_close_to_tell": 1}, "mean_difference": -0.02, "mean_absolute_difference_as_percent_of_the_mean_size": 1.6, "mean_absolute_difference_in_changes_between_members_as_percent_of_their_mean_size": null}}}]}